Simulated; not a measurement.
{"series": "Pt in place of Al at the dislocations of Al", "what_changes": "the dislocation", "about": "These values are gathered from the members' own records, and the series may have further members that aren't given here. A pair of members is compared in the methods that have both. The methods disagree on it if two put it in opposite orders, each by more than any stated margin, and it's otherwise too close to tell if one is within that margin. Signs are counted likewise. A percentage is null where the mean size is within the margin. Agreement between methods doesn't show that they're right.", "quantities": [{"quantity": "the binding energy at the best place found, in eV (positive for attraction)", "methods_and_checks": ["Plane-wave PAW DFT, on periodic arrays of dislocations 1 to 4 nm apart. PBEsol relaxed the structures, or RPBE those of Fe, Co and Ni, and the other methods are single points. This kind of calculation narrowly missed its check against measurements. r²SCAN gave 9 of 13 bindings within a factor of 1.5 (median error 18%), while H in Al, N in Fe, O in Ta and Ag in Al were 36 to 70% too weak. Differences between like cases had 13 of 16 signs right, but a median error of 53%, where 50% was allowed. That covers only the hosts Al, Fe, Ni, Cu, Ag, Ta and W."], "members": [{"member": "1/2⟨110⟩ 60° dislocation", "PBEsol": 0.26, "r²SCAN": 0.25, "RPBE": 0.25}, {"member": "1/2⟨110⟩ edge dislocation", "PBEsol": 0.26, "r²SCAN": 0.26, "RPBE": 0.24}], "agreement": {"margin": 0.03, "all methods": {"on_each_member's_sign": {"agree": 2, "disagree": 0}, "on_each_pair's_order": {"agree": 0, "disagree": 0, "too_close_to_tell": 1}}, "r²SCAN against PBEsol": {"on_each_member's_sign": {"agree": 2, "disagree": 0}, "on_each_pair's_order": {"agree": 0, "disagree": 0, "too_close_to_tell": 1}, "mean_difference": -0.005, "mean_absolute_difference_as_percent_of_the_mean_size": 1.9, "mean_absolute_difference_in_changes_between_members_as_percent_of_their_mean_size": null}, "RPBE against PBEsol": {"on_each_member's_sign": {"agree": 2, "disagree": 0}, "on_each_pair's_order": {"agree": 0, "disagree": 0, "too_close_to_tell": 1}, "mean_difference": -0.015, "mean_absolute_difference_as_percent_of_the_mean_size": 5.8, "mean_absolute_difference_in_changes_between_members_as_percent_of_their_mean_size": null}}}]}